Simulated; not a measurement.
{"material": "R-3m Ti₅Al₂C₃(0001) on P-3c1 Mg₄Nb₂O₉(0001)", "family": "metals on semiconductors and insulators", "design": {"substrate": "Mg4Nb2O9", "film": "Ti5Al2C3", "fit": 1}, "method": "One abrupt interface between two stoichiometric slabs in vacuum, at 0 K, with the film strained to the substrate. Indices are on the axes of each space group's standard setting. Each crystal was relaxed beforehand in r²SCAN+rVV10 in VASP. The learned potential PET-MAD ranked its faces and endings, and with D3 chose the arrangement, and but for magnetic metals and some other magnets set the film's thinning and inner displacements and each slab's far face, which DFT holds as they are. r²SCAN+rVV10 in our DFT code (PAW, 480 eV, dipole correction) relaxed up to 6 Å on each side of the interface, and the same atoms of each slab alone, for up to three pairs of endings. The values are those of the pair with the highest work of separation less the cost of its two cuts, which is the potential's less what the bare slabs gain in DFT. Band edges are those of the unstrained bulk crystals in HSE06, plus any spin–orbit shift from r²SCAN in VASP, lined up by the atoms' potentials in each slab's middle, and followed to the interface along any field there.", "check_against_measurements": {"summary": "The barriers were compared with published measurements on 249 pairs, whatever face was measured and with a pair's two barriers related by its measured gap, and were 0.45 eV off for electrons and 0.53 for holes (root mean square), with the largest misses on wide gaps. Their differences between two substrates under one metal beat predicting none, though for electrons only narrowly without the gaps of over 5 eV, but those between two metals on one substrate didn't: they were 0.44 eV off against 0.38, though 70% of those measured at 0.2 eV or more had the right sign. The works were compared with those of 62 pairs, mostly from liquid drops on ceramics or glass and then raised by 28% (the median by which the solid metals' calculated surface energies exceed their liquids' measured surface tensions), and were 0.76 J/m² too high on average, most of all on nitrides, SiC and diamond, and their differences were worse than predicting none (1.04 against 0.54 J/m²). The dipole is unchecked. Where two metals' barriers were calculated to differ by 0.65 eV or more, the measured difference was typically a third of that, so a ranking of metals is the calculation's, and may not hold in real contacts. The 25 electron barriers that were calculated at 0.6 eV or less, with 1.5 eV or more for holes, were 0.5 eV too low on average. About a fifth of the library was added after this comparison: most of its magnets, ordered alloys and semimetals, every crystal of over 24 atoms, and those with Pr, Nd or a noble gas. Eleven electron barriers with those metals, seven of them Cr's, were then 0.77 eV off, or 0.43 without Cr on BN, which was 2.2 eV too low. Three more were stopped unfinished.", "properties": {"electron barrier": {"bar": "missed, with an error in a change of substrate of 0.63 eV, against a bar of 0.40 and 1.31 for predicting no change", "least_change_taken_as_resolved": "0.65 eV"}, "hole barrier": {"bar": "missed, with an error in a change of substrate of 0.80 eV, against a bar of 0.40 and 1.71 for predicting no change", "least_change_taken_as_resolved": "0.8 eV"}}, "failed": {"a barrier's change between two metals on one substrate": "an error of 0.44 eV, against a bar of 0.40 and 0.38 for predicting no change", "work of separation": "an error in a change of 1.04 J/m², against a bar of 0.45 and 0.54 for predicting no change"}}, "known_limit": "Against measurements of liquid metals on crystals with a gap, this method's works of separation did worse than predicting no change. They are those of ideal, clean faces, and can be many times the measured ones, above all on diamond, SiC and nitrides.", "warnings": ["Only those faces of Mg₄Nb₂O₉ that have small cells were tried, so it may have one of lower energy.", "Nothing tests whether the two crystals would react, or whether this interface could be grown. Other faces, endings or oxygen contents can give very different values."], "caution": "Some of these results are doubtful; see the notes after them.", "substrate": {"formula": "Mg4Nb2O9", "space_group": "P-3c1", "lattice_lengths_A": [5.138, 5.138, 13.939], "face": "(0001)", "cells_in_the_ending": 1, "outer_planes_before_relaxing": "Mg, O₃ at 0.9 Å, Nb at 1.7 Å, Mg at 2.4 Å", "hse06_gap_eV": 5.25, "r2scan_rvv10_gap_without_spin_orbit_coupling_eV": 4.14, "spin_orbit_coupling_included": true, "bare_ionisation_energy_eV": 6.45, "bare_electron_affinity_eV": 1.21}, "film": {"formula": "Ti5Al2C3", "space_group": "R-3m", "lattice_lengths_A": [3.061, 3.061, 48.44], "face": "(0001)", "cells_in_the_ending": 1, "outer_planes_before_relaxing": "Ti, C at 1.1 Å, Ti at 2.4 Å", "note": "The lattice lengths are the unstrained crystal's, and the bare levels the strained film's.", "bare_work_function_eV": 4.86}, "fit": "3 cells of Ti₅Al₂C₃(0001) on 1 of Mg₄Nb₂O₉(0001), with [10-10] along [11-20], in 22.9 Å² and 75 atoms; the film is strained by −3.1% and −3.1% in the plane and +1.7% along its normal", "values": {"electron_barrier_eV": 0.4, "hole_barrier_eV": 4.85, "work_of_separation_J_per_m2": 3.06, "shortest_distance_across_A": 2.02, "interface_dipole_eV": 3.26}, "standard_errors": {"electron_barrier_eV": 0.2, "hole_barrier_eV": 0.2, "interface_dipole_eV": 0.2}, "definitions": {"electron_barrier_eV": "The substrate's conduction edge less the Fermi level.", "hole_barrier_eV": "The Fermi level less the substrate's valence edge.", "work_of_separation_J_per_m2": "The energy to part the interface into two relaxed slabs, with the film still strained.", "shortest_distance_across_A": "The shortest distance between an atom of the substrate and one of the film.", "interface_dipole_eV": "How far joining raises the film's levels against the substrate's, from where a common vacuum level puts them.", "standard_errors": "Rough allowances for tied endings, a field in a slab, charge in r²SCAN's bands or a semimetal's gap on the k-mesh. They aren't statistical, and leave out the method's own error."}, "search": ["the learned potential PET-MAD, with D3's dispersion, relaxed 48 placings of 3 pairs of endings, and has a work of separation of 3.64 J/m² for this one", "Mg₄Nb₂O₉ ends, before relaxing and in one cell of its face, in Mg, O₃ at 0.9 Å, Nb at 1.7 Å, Mg at 2.4 Å", "Ti₅Al₂C₃ ends, before relaxing and in one cell of its face, in Ti, C at 1.1 Å, Ti at 2.4 Å"], "other_endings": [], "bonding": "shortest distance across 2.02 Å (Ti–O, the film's atom first); contacts within 1.17 times their covalent radii and 0.7 Å of both atoms' shortest: Ti–O 13.1 per nm² at 2.02 Å", "structure": {"cell_A": [[5.138, 0.0, 0.0], [-2.569, 4.449, 0.0], [0.0, 0.0, 48.0]], "symbols": "Mg O O O Nb Mg O O O Mg Nb O O O Mg Mg O O O Nb Mg O O O Mg Nb O O O Mg Mg O O O Nb Mg O O O Mg Nb O O O Mg Al Ti C Ti Al Ti C Ti C Ti Al Ti C Ti Al Ti C Ti C Ti Al Ti C Ti Al Ti C Ti C Ti", "substrate_atoms": 45, "positions_from_the_learned_potential_A": [[-0.0, 2.96, 6.57], [4.18, 1.39, 6.92], [1.68, 0.13, 6.92], [1.84, 2.92, 6.92], [2.57, 4.45, 7.74], [2.57, 1.48, 8.31], [-1.81, 3.15, 9.24], [0.74, 1.3, 9.23], [1.06, 4.44, 9.24], [-0.0, 2.97, 10.1], [2.57, 4.45, 10.74], [1.6, 3.03, 11.56], [-0.85, 4.32, 11.56], [-0.75, 1.55, 11.56], [2.57, 1.48, 12.5], [-0.0, 2.97, 12.96], [0.97, 1.42, 13.91], [3.42, 0.13, 13.91], [3.32, 2.9, 13.91], [0.0, 0.0, 14.71], [2.57, 1.48, 15.4], [-0.75, 1.29, 16.22], [1.82, 3.16, 16.22], [1.49, 0.0, 16.22], [-0.0, 2.97, 17.03], [0.0, 0.0, 17.73], [-1.6, 3.03, 18.53], [0.85, 4.32, 18.53], [0.75, 1.55, 18.53], [2.57, 1.48, 19.47], [-0.0, 2.97, 19.93], [4.17, 1.42, 20.88], [1.72, 0.13, 20.88], [1.82, 2.9, 20.88], [5.14, 0.0, 21.76], [2.57, 1.48, 22.08], [3.22, 3.04, 23.25], [0.89, 1.28, 23.25], [3.58, 0.14, 23.25], [-0.0, 2.97, 24.05], [2.56, 4.45, 24.89], [1.56, 2.87, 25.42], [-0.7, 4.37, 25.42], [-0.87, 1.66, 25.42], [2.56, 1.48, 24.53], [-0.0, 0.02, 41.43], [0.85, 1.49, 39.17], [-0.86, 1.49, 37.99], [-0.0, 0.01, 36.82], [0.86, 1.49, 34.55], [-0.0, 0.01, 32.24], [-0.86, 1.49, 31.13], [0.86, 1.5, 29.82], [5.14, 0.0, 28.6], [-0.82, 1.43, 27.4], [2.57, 1.5, 41.43], [-1.72, 2.98, 39.17], [1.71, 2.98, 37.99], [2.57, 1.49, 36.82], [-1.71, 2.97, 34.55], [2.57, 1.49, 32.24], [1.71, 2.97, 31.13], [3.43, 2.96, 29.82], [2.57, 1.49, 28.44], [1.74, 3.04, 27.4], [-0.0, 2.98, 41.43], [3.42, 0.01, 39.17], [1.71, 0.01, 37.99], [-0.0, 2.98, 36.82], [3.43, 0.0, 34.55], [-0.0, 2.97, 32.24], [1.71, 0.0, 31.13], [3.41, 0.01, 29.82], [-0.0, 2.97, 28.45], [-0.93, 4.44, 27.41]], "relaxed_positions_A": [[-0.0, 2.96, 6.57], [4.18, 1.39, 6.92], [1.68, 0.13, 6.92], [1.84, 2.92, 6.92], [2.57, 4.45, 7.74], [2.57, 1.48, 8.31], [-1.81, 3.15, 9.24], [0.74, 1.3, 9.23], [1.06, 4.44, 9.24], [-0.0, 2.97, 10.1], [2.57, 4.45, 10.74], [1.6, 3.03, 11.56], [-0.85, 4.32, 11.56], [-0.75, 1.55, 11.56], [2.57, 1.48, 12.5], [0.0, 2.97, 12.96], [0.97, 1.42, 13.91], [3.42, 0.13, 13.91], [3.32, 2.9, 13.91], [0.0, 0.0, 14.71], [2.57, 1.48, 15.4], [-0.75, 1.29, 16.22], [1.82, 3.16, 16.22], [1.49, 0.0, 16.22], [0.0, 2.97, 17.03], [0.0, 0.0, 17.73], [-1.6, 3.03, 18.53], [0.85, 4.32, 18.53], [0.75, 1.55, 18.53], [2.57, 1.48, 19.47], [0.0, 2.97, 19.93], [4.17, 1.42, 20.88], [1.72, 0.13, 20.88], [1.82, 2.9, 20.88], [5.14, -0.0, 21.79], [2.57, 1.48, 22.09], [3.23, 3.04, 23.27], [0.89, 1.27, 23.27], [3.59, 0.13, 23.27], [-0.0, 2.97, 24.07], [2.57, 4.45, 24.95], [1.56, 2.85, 25.45], [-0.69, 4.37, 25.45], [-0.88, 1.67, 25.45], [2.57, 1.48, 24.54], [0.0, 0.02, 41.45], [0.86, 1.5, 39.19], [-0.86, 1.5, 38.01], [0.0, 0.01, 36.84], [0.86, 1.49, 34.57], [0.0, 0.01, 32.27], [-0.85, 1.49, 31.16], [0.86, 1.49, 29.86], [5.14, 0.01, 28.63], [-0.81, 1.43, 27.45], [2.57, 1.5, 41.45], [-1.71, 2.98, 39.19], [1.71, 2.98, 38.01], [2.57, 1.49, 36.84], [-1.71, 2.97, 34.57], [2.57, 1.49, 32.27], [1.71, 2.97, 31.15], [3.42, 2.97, 29.86], [2.57, 1.49, 28.48], [1.74, 3.04, 27.45], [0.0, 2.98, 41.45], [3.43, 0.01, 39.19], [1.71, 0.01, 38.01], [0.0, 2.98, 36.84], [3.43, 0.01, 34.57], [0.0, 2.97, 32.27], [1.71, 0.0, 31.16], [3.42, 0.01, 29.86], [0.0, 2.97, 28.5], [-0.92, 4.44, 27.45]], "largest_force_eV_per_A": 0.033}, "notes_on_the_results": {"warnings": ["The Fermi level has reached r²SCAN's own conduction band, whose carriers hold it back, so the barriers are less sure. The edges are read just behind the relaxed atoms.", "The joined cell has rearranged, moving an atom of Mg in Mg₄Nb₂O₉ by 1.9 Å, and another search could end elsewhere."]}, "run_times": ["structure search with the learned potential PET-MAD and D3 (75 atoms): 120 s on 16 vCPUs (Intel Xeon).", "r²SCAN+rVV10 potentials and edges of a bulk crystal in our DFT code (30 atoms): 8 s on 16 vCPUs (AMD EPYC).", "HSE06 band edges of a bulk crystal in our DFT code (30 atoms): 11 s on 60 vCPUs (AMD EPYC).", "r²SCAN+rVV10 relaxation of a slab in our DFT code, 3 runs (30 to 75 atoms): 35 to 224 s each on 16 vCPUs (AMD EPYC, Intel Xeon).", "r²SCAN+rVV10 single point of a slab in our DFT code, 3 runs (30 to 75 atoms): 43 to 185 s each on 16 vCPUs (AMD EPYC, Intel Xeon)."]}